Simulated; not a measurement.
{"material": "amorphous Ge₁₅Ga₈Te₇₇", "family": "chalcogenide glasses", "design": {"Ge": 15, "As": 0, "Sb": 0, "Si": 0, "Ga": 8, "chalcogens": {"Te": 100}}, "nominal_atomic_percent": {"Ge": 15, "Ga": 8, "Te": 77.0}, "method": "One small cell of this glass, which a learned potential quenched from the melt. r²SCAN-D3 in the DFT code relaxed the atoms without spin, in a cell whose volume the potential had set, and HSE06 was run on the result. A gap lies between a cell's highest filled and lowest empty levels at Γ. The gap without tail states leaves about four orbitals per hundred atoms out of each band. The formation energy is from the elements' crystals, with no correction. The quench is many orders of magnitude faster than any real melt's, and the glass has no hydrogen or pores, so a deposited film may be denser or lighter. This composition may crystallise or unmix when it is really melted. In tests r²SCAN-D3 lowered the potential's resting cells by 20 to 75 meV/atom, so the potential's structures are approximate.", "check_against_measurements": "None of these values has been checked against measurements.", "atoms_in_the_cell": {"Ga": 6, "Ge": 12, "Te": 61}, "shows_crystalline_order": false, "formation_energy_ev_per_atom": 0.017, "r2scan_gap_ev": 0.194, "r2scan_gap_without_tail_states_ev": 0.806, "hse06_gap_ev": 0.327, "hse06_gap_without_tail_states_ev": 1.081, "relaxation": {"converged": true, "steps": 38, "energy_change_ev": -3.942, "largest_force_left_ev_per_angstrom": 0.061}, "structure_from_the_learned_potential": {"cubic_cell_side_angstrom": 14.091, "positions_angstrom": {"Ga": [[5.568, 0.375, 3.562], [5.089, 10.654, 11.226], [12.442, 7.382, 4.744], [9.446, 9.799, 4.785], [2.033, 0.158, 4.892], [4.112, 6.419, 5.916]], "Ge": [[0.781, 8.627, 12.628], [4.931, 11.388, 6.091], [6.979, 3.971, 11.591], [12.729, 2.212, 3.807], [12.535, 3.029, 0.55], [6.084, 7.45, 8.647], [8.844, 7.532, 11.245], [0.368, 4.714, 11.831], [7.076, 3.868, 2.215], [9.157, 6.524, 4.149], [2.134, 10.589, 13.377], [2.597, 7.2, 9.523]], "Te": [[13.522, 13.764, 4.179], [1.356, 2.35, 12.588], [2.112, 8.123, 5.571], [0.041, 7.234, 8.58], [4.992, 2.828, 12.819], [2.335, 11.805, 5.729], [13.407, 9.793, 4.491], [8.497, 5.234, 8.105], [13.902, 4.465, 9.322], [13.024, 13.327, 7.497], [10.248, 0.785, 10.48], [12.848, 1.213, 12.738], [3.493, 2.607, 10.526], [12.086, 3.428, 6.037], [1.753, 6.88, 1.76], [8.684, 11.954, 1.706], [2.412, 6.516, 12.133], [12.285, 5.241, 13.206], [9.85, 8.466, 13.491], [1.603, 11.391, 1.74], [13.871, 13.408, 1.317], [3.341, 8.776, 3.016], [7.052, 3.001, 9.14], [0.204, 5.736, 5.62], [3.197, 0.995, 2.746], [3.744, 4.315, 4.383], [4.78, 5.093, 1.965], [8.623, 9.29, 9.244], [11.156, 10.706, 3.027], [10.302, 7.718, 6.33], [8.646, 5.18, 0.532], [11.293, 6.271, 2.691], [5.277, 13.604, 7.617], [6.166, 7.988, 5.938], [7.699, 8.526, 3.199], [6.412, 6.59, 11.719], [9.045, 3.036, 12.91], [11.352, 10.689, 12.754], [13.121, 8.98, 10.737], [10.031, 1.605, 6.753], [9.616, 13.837, 4.751], [10.298, 5.629, 10.193], [2.022, 2.14, 6.593], [11.585, 12.544, 9.788], [7.898, 4.281, 4.658], [4.051, 9.433, 9.09], [0.946, 0.715, 8.713], [13.62, 8.223, 0.788], [10.699, 2.062, 2.183], [10.147, 13.106, 13.837], [1.595, 12.499, 11.685], [8.786, 11.738, 6.413], [0.367, 3.442, 2.298], [4.566, 9.726, 13.587], [7.53, 0.163, 10.306], [7.097, 1.322, 1.653], [7.711, 11.185, 11.051], [5.729, 11.86, 3.576], [4.193, 13.14, 11.112], [4.036, 5.325, 8.317], [6.164, 1.434, 5.897]]}}, "structure_relaxed_by_dft": {"cubic_cell_side_angstrom": 14.091, "positions_angstrom": {"Ga": [[5.467, 0.245, 3.507], [5.281, 11.232, 10.948], [12.6, 7.321, 4.735], [9.477, 9.603, 4.853], [2.091, 0.362, 5.065], [4.178, 6.738, 5.845]], "Ge": [[0.513, 8.699, 12.449], [4.864, 10.684, 5.987], [7.333, 3.703, 11.868], [12.83, 2.107, 4.174], [12.927, 2.724, 0.974], [5.72, 7.529, 8.954], [8.559, 7.533, 11.38], [0.32, 4.428, 11.803], [7.093, 3.764, 2.304], [9.234, 6.313, 4.135], [2.153, 10.543, 12.669], [2.006, 7.732, 9.3]], "Te": [[13.661, 13.711, 4.646], [1.744, 2.266, 12.186], [2.654, 8.867, 5.409], [13.515, 6.929, 8.59], [5.391, 2.402, 12.971], [2.932, 12.531, 6.701], [13.395, 9.841, 4.705], [9.08, 5.071, 8.512], [13.526, 4.017, 9.369], [12.828, 13.206, 7.575], [10.365, 1.192, 10.3], [13.131, 0.919, 13.181], [3.928, 3.45, 10.806], [11.941, 3.514, 6.154], [1.316, 7.134, 1.76], [8.305, 11.895, 1.926], [2.018, 6.564, 11.854], [12.782, 5.037, 13.76], [8.704, 8.789, 13.645], [2.042, 12.211, 0.57], [13.42, 12.595, 0.461], [3.145, 8.959, 2.649], [7.053, 3.161, 9.203], [0.054, 5.533, 5.872], [3.078, 0.841, 2.748], [3.727, 4.725, 4.286], [5.088, 5.404, 2.027], [8.349, 9.208, 9.315], [11.218, 10.426, 3.102], [10.335, 7.456, 6.269], [8.685, 4.934, 0.604], [11.34, 6.361, 2.647], [5.546, 13.511, 7.402], [6.596, 7.631, 6.33], [7.537, 8.325, 3.519], [6.265, 6.231, 11.561], [9.521, 2.8, 13.044], [10.857, 10.405, 12.991], [12.919, 9.121, 10.521], [10.015, 1.227, 6.417], [9.914, 13.346, 4.463], [10.445, 5.82, 10.747], [1.961, 2.293, 6.845], [11.952, 13.022, 10.341], [8.071, 4.046, 4.742], [4.352, 9.794, 8.877], [0.452, 0.985, 8.768], [13.319, 8.667, 0.609], [10.88, 1.952, 2.425], [9.918, 12.851, 13.926], [1.644, 11.849, 10.47], [9.087, 11.583, 6.483], [0.48, 3.498, 2.863], [4.602, 9.665, 12.939], [7.727, 0.345, 9.604], [7.115, 1.235, 1.67], [7.9, 11.524, 10.793], [5.717, 11.684, 3.537], [3.857, 13.416, 10.927], [3.574, 5.784, 8.248], [5.797, 1.585, 5.788]]}}, "run_times": ["a learned potential's quench at 0.5 K/ps in LAMMPS, 4 melts to a run, 4 runs (400 atoms): 5,437 to 5,522 s each on 4 vCPUs (AMD EPYC).", "a learned potential's quench of 6 small cells in LAMMPS (79 atoms): 312 s on 4 vCPUs (AMD EPYC).", "r²SCAN-D3 relaxation, 6 runs (79 to 83 atoms): 109 to 1,045 s each on 16 vCPUs (AMD EPYC, Intel Xeon).", "r²SCAN-D3 single point, 6 runs (79 to 83 atoms): 10 to 18 s each on 16 vCPUs (AMD EPYC).", "HSE06 single point, 6 runs (79 to 83 atoms): 34 to 174 s each on 16 vCPUs (AMD EPYC, Intel Xeon)."]}